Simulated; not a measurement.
{"series": "Ir clusters on bare monoclinic HfO₂(-111)", "what_changes": "the number of atoms", "about": "These values are gathered from the members' own records, and the series may have further members that aren't given here. A pair of members is compared in the methods that have both. The methods disagree on it if two put it in opposite orders, each by more than any stated margin, and it's otherwise too close to tell if one is within that margin. Signs are counted likewise. A percentage is null where the mean size is within the margin. Agreement between methods doesn't show that they're right.", "quantities": [{"quantity": "binding of the last atom, against a lone adatom, in eV", "methods_and_checks": ["Slab DFT in our DFT code, on the lowest flat and heaped clusters that a search with learned potentials and DFT found. Each semilocal method relaxed those, and any hybrid's or VASP's values are single points. A positive binding is a gain. One that breaks or much stretches a bond of the slab counts as reacted, and is used only where no other was found, or where most clusters react. A cluster is heaped if an atom sits on top of others, or stands over 1.2 Å above one and clearly further from the slab, so an upright one counts. Any other is called flat, and can be tilted, puckered or even three-dimensional. Either may be a saddle. This method missed our own marks against measurements. In r²SCAN+rVV10, dimers' binding on metals had a median error of 47% (0.09 eV; always guessing the measured median gives 34%), too strong in 6 of 14, with the right sign in 10 of 11 changes over 0.1 eV. Lone atoms' binding, nearly all on metals, had a median error of 26% (0.53 eV; always guessing the measured median gives 15%), too strong in 21 of 26, with the right sign in 48 of 62 changes over 0.1 eV. Whether the flat cluster of six is the lower gave the observed wetting in 50 of 59 pairs, and wrongly said 'wets' in 9 and 'does not wet' in 0, while guessing that metals alone are wetted gets 50. No nitride, silica or passivated face was among these. The search can miss a form's lowest cluster, and the slab, its mesh or a sheet's cell can be too small. A search of twice the effort from another seed, on 25 random pairs whose surface mostly stays intact, ended over 0.1 eV lower for 8 of 129 structures and as much higher for 1 (by at most 1.2 eV, or 11% of that one's binding against free atoms). It found 6 forms that the first hadn't, and missed 3. With a denser mesh (and a metal one layer thicker) or a wider sheet, the binding per atom of 12 clusters of four against free atoms moved by at most 0.09 eV (2%). Heaped less flat moved by at most 0.11 eV (10% of its mean size), but for one case whose new search missed the lowest heap, by 2.0 eV."], "members": [{"member": "2 atoms", "note": "In rev-vdW-DF2 its lone adatom is another, from a wider search. Its own record lists doubts.", "r²SCAN+rVV10": 2.44, "PBEsol": 2.66, "rev-vdW-DF2": 2.47, "HSE06+D3(BJ)": 2.2}, {"member": "3 atoms", "note": "A reacted structure lies 0.4 eV lower in r²SCAN+rVV10. In rev-vdW-DF2 its lone adatom is another, from a wider search. Its own record lists doubts.", "r²SCAN+rVV10": 2.65, "PBEsol": 3.03, "rev-vdW-DF2": 2.88}, {"member": "4 atoms", "note": "In rev-vdW-DF2 its lone adatom is another, from a wider search. Its own record lists doubts.", "r²SCAN+rVV10": 2.58, "PBEsol": 2.91, "rev-vdW-DF2": 2.63}, {"member": "5 atoms", "note": "Its flat form's atoms differ in height by 0.9 Å, so that form isn't a level layer. In rev-vdW-DF2 its lone adatom is another, from a wider search. Its own record lists doubts.", "r²SCAN+rVV10": 2.75, "PBEsol": 2.86, "rev-vdW-DF2": 2.78}, {"member": "6 atoms", "note": "In rev-vdW-DF2 its lone adatom is another, from a wider search. Its own record lists doubts.", "r²SCAN+rVV10": 2.36, "PBEsol": 2.52, "rev-vdW-DF2": 2.59}], "agreement": {"margin": 0.05, "all methods": {"on_each_member's_sign": {"agree": 5, "disagree": 0}, "on_each_pair's_order": {"agree": 6, "disagree": 2, "too_close_to_tell": 2}}, "PBEsol against r²SCAN+rVV10": {"on_each_member's_sign": {"agree": 5, "disagree": 0}, "on_each_pair's_order": {"agree": 8, "disagree": 1, "too_close_to_tell": 1}, "mean_difference": 0.24, "mean_absolute_difference_as_percent_of_the_mean_size": 9.4, "mean_absolute_difference_in_changes_between_members_as_percent_of_their_mean_size": 71.7}, "rev-vdW-DF2 against r²SCAN+rVV10": {"on_each_member's_sign": {"agree": 5, "disagree": 0}, "on_each_pair's_order": {"agree": 7, "disagree": 2, "too_close_to_tell": 1}, "mean_difference": 0.114, "mean_absolute_difference_as_percent_of_the_mean_size": 4.5, "mean_absolute_difference_in_changes_between_members_as_percent_of_their_mean_size": 60.6}}}, {"quantity": "energy per atom over the bulk metal, in eV", "methods_and_checks": ["Slab DFT in our DFT code, on the lowest flat and heaped clusters that a search with learned potentials and DFT found. Each semilocal method relaxed those, and any hybrid's or VASP's values are single points. A positive binding is a gain. One that breaks or much stretches a bond of the slab counts as reacted, and is used only where no other was found, or where most clusters react. A cluster is heaped if an atom sits on top of others, or stands over 1.2 Å above one and clearly further from the slab, so an upright one counts. Any other is called flat, and can be tilted, puckered or even three-dimensional. Either may be a saddle. This method missed our own marks against measurements. In r²SCAN+rVV10, dimers' binding on metals had a median error of 47% (0.09 eV; always guessing the measured median gives 34%), too strong in 6 of 14, with the right sign in 10 of 11 changes over 0.1 eV. Lone atoms' binding, nearly all on metals, had a median error of 26% (0.53 eV; always guessing the measured median gives 15%), too strong in 21 of 26, with the right sign in 48 of 62 changes over 0.1 eV. Whether the flat cluster of six is the lower gave the observed wetting in 50 of 59 pairs, and wrongly said 'wets' in 9 and 'does not wet' in 0, while guessing that metals alone are wetted gets 50. No nitride, silica or passivated face was among these. The search can miss a form's lowest cluster, and the slab, its mesh or a sheet's cell can be too small. A search of twice the effort from another seed, on 25 random pairs whose surface mostly stays intact, ended over 0.1 eV lower for 8 of 129 structures and as much higher for 1 (by at most 1.2 eV, or 11% of that one's binding against free atoms). It found 6 forms that the first hadn't, and missed 3. With a denser mesh (and a metal one layer thicker) or a wider sheet, the binding per atom of 12 clusters of four against free atoms moved by at most 0.09 eV (2%). Heaped less flat moved by at most 0.11 eV (10% of its mean size), but for one case whose new search missed the lowest heap, by 2.0 eV."], "members": [{"member": "2 atoms", "note": "In rev-vdW-DF2 its lone adatom is another, from a wider search. Its own record lists doubts.", "r²SCAN+rVV10": 3.36, "PBEsol": 3.53, "rev-vdW-DF2": 3.35}, {"member": "3 atoms", "note": "A reacted structure lies 0.4 eV lower in r²SCAN+rVV10. In rev-vdW-DF2 its lone adatom is another, from a wider search. Its own record lists doubts.", "r²SCAN+rVV10": 2.88, "PBEsol": 2.97, "rev-vdW-DF2": 2.8}, {"member": "4 atoms", "note": "In rev-vdW-DF2 its lone adatom is another, from a wider search. Its own record lists doubts.", "r²SCAN+rVV10": 2.66, "PBEsol": 2.71, "rev-vdW-DF2": 2.59}, {"member": "5 atoms", "note": "Its flat form's atoms differ in height by 0.9 Å, so that form isn't a level layer. In rev-vdW-DF2 its lone adatom is another, from a wider search. Its own record lists doubts.", "r²SCAN+rVV10": 2.49, "PBEsol": 2.57, "rev-vdW-DF2": 2.44}, {"member": "6 atoms", "note": "In rev-vdW-DF2 its lone adatom is another, from a wider search. Its own record lists doubts.", "r²SCAN+rVV10": 2.45, "PBEsol": 2.53, "rev-vdW-DF2": 2.36}], "agreement": {"margin": 0.04, "all methods": {"on_each_member's_sign": {"agree": 5, "disagree": 0}, "on_each_pair's_order": {"agree": 9, "disagree": 0, "too_close_to_tell": 1}}, "PBEsol against r²SCAN+rVV10": {"on_each_member's_sign": {"agree": 5, "disagree": 0}, "on_each_pair's_order": {"agree": 9, "disagree": 0, "too_close_to_tell": 1}, "mean_difference": 0.094, "mean_absolute_difference_as_percent_of_the_mean_size": 3.4, "mean_absolute_difference_in_changes_between_members_as_percent_of_their_mean_size": 11.3}, "rev-vdW-DF2 against r²SCAN+rVV10": {"on_each_member's_sign": {"agree": 5, "disagree": 0}, "on_each_pair's_order": {"agree": 9, "disagree": 0, "too_close_to_tell": 1}, "mean_difference": -0.06, "mean_absolute_difference_as_percent_of_the_mean_size": 2.2, "mean_absolute_difference_in_changes_between_members_as_percent_of_their_mean_size": 8.6}}}, {"quantity": "heaped less flat, for the whole cluster (positive if flat is lower), in eV", "methods_and_checks": ["Slab DFT in our DFT code, on the lowest flat and heaped clusters that a search with learned potentials and DFT found. Each semilocal method relaxed those, and any hybrid's or VASP's values are single points. A positive binding is a gain. One that breaks or much stretches a bond of the slab counts as reacted, and is used only where no other was found, or where most clusters react. A cluster is heaped if an atom sits on top of others, or stands over 1.2 Å above one and clearly further from the slab, so an upright one counts. Any other is called flat, and can be tilted, puckered or even three-dimensional. Either may be a saddle. This method missed our own marks against measurements. In r²SCAN+rVV10, dimers' binding on metals had a median error of 47% (0.09 eV; always guessing the measured median gives 34%), too strong in 6 of 14, with the right sign in 10 of 11 changes over 0.1 eV. Lone atoms' binding, nearly all on metals, had a median error of 26% (0.53 eV; always guessing the measured median gives 15%), too strong in 21 of 26, with the right sign in 48 of 62 changes over 0.1 eV. Whether the flat cluster of six is the lower gave the observed wetting in 50 of 59 pairs, and wrongly said 'wets' in 9 and 'does not wet' in 0, while guessing that metals alone are wetted gets 50. No nitride, silica or passivated face was among these. The search can miss a form's lowest cluster, and the slab, its mesh or a sheet's cell can be too small. A search of twice the effort from another seed, on 25 random pairs whose surface mostly stays intact, ended over 0.1 eV lower for 8 of 129 structures and as much higher for 1 (by at most 1.2 eV, or 11% of that one's binding against free atoms). It found 6 forms that the first hadn't, and missed 3. With a denser mesh (and a metal one layer thicker) or a wider sheet, the binding per atom of 12 clusters of four against free atoms moved by at most 0.09 eV (2%). Heaped less flat moved by at most 0.11 eV (10% of its mean size), but for one case whose new search missed the lowest heap, by 2.0 eV."], "members": [{"member": "3 atoms", "note": "A reacted structure lies 0.4 eV lower in r²SCAN+rVV10. In rev-vdW-DF2 its lone adatom is another, from a wider search. Its own record lists doubts.", "r²SCAN+rVV10": -0.69, "PBEsol": -0.84, "rev-vdW-DF2": -0.82}, {"member": "4 atoms", "note": "In rev-vdW-DF2 its lone adatom is another, from a wider search. Its own record lists doubts.", "r²SCAN+rVV10": -0.16, "PBEsol": -0.5, "rev-vdW-DF2": -0.15, "HSE06+D3(BJ)": -0.48}, {"member": "5 atoms", "note": "Its flat form's atoms differ in height by 0.9 Å, so that form isn't a level layer. In rev-vdW-DF2 its lone adatom is another, from a wider search. Its own record lists doubts.", "r²SCAN+rVV10": -0.53, "PBEsol": -0.85, "rev-vdW-DF2": -0.69}, {"member": "6 atoms", "note": "In rev-vdW-DF2 its lone adatom is another, from a wider search. Its own record lists doubts.", "r²SCAN+rVV10": 0.07, "PBEsol": 0.03, "rev-vdW-DF2": 0.28, "HSE06+D3(BJ)": -0.26}], "agreement": {"margin": 0.05, "all methods": {"on_each_member's_sign": {"agree": 3, "disagree": 1}, "on_each_pair's_order": {"agree": 5, "disagree": 0, "too_close_to_tell": 1}}, "PBEsol against r²SCAN+rVV10": {"on_each_member's_sign": {"agree": 3, "disagree": 0, "too_close_to_tell": 1}, "on_each_pair's_order": {"agree": 5, "disagree": 0, "too_close_to_tell": 1}, "mean_difference": -0.212, "mean_absolute_difference_as_percent_of_the_mean_size": 58.6, "mean_absolute_difference_in_changes_between_members_as_percent_of_their_mean_size": 40.4}, "rev-vdW-DF2 against r²SCAN+rVV10": {"on_each_member's_sign": {"agree": 4, "disagree": 0}, "on_each_pair's_order": {"agree": 6, "disagree": 0}, "mean_difference": -0.0175, "mean_absolute_difference_as_percent_of_the_mean_size": 35.2, "mean_absolute_difference_in_changes_between_members_as_percent_of_their_mean_size": 47.2}, "HSE06+D3(BJ) against r²SCAN+rVV10": {"on_each_member's_sign": {"agree": 1, "disagree": 1}, "on_each_pair's_order": {"agree": 1, "disagree": 0}, "mean_difference": -0.325, "mean_absolute_difference_as_percent_of_the_mean_size": 282.6, "mean_absolute_difference_in_changes_between_members_as_percent_of_their_mean_size": 4.3}}}]}